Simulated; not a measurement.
{"reaction": "Cu(hfac) + H2O → CuH(hfac)(OH)", "what": "Oxidative addition in the gas: the metal inserts into the O–H bond of H2O.", "abbreviations": {"hfac": "hexafluoroacetylacetonate, C5HO2F6"}, "about": "One reaction of two uncharged molecules in the gas. The first is a precursor for atomic layer or chemical vapour deposition, a fragment of one or the product of its earlier exchanges, and the other a co-reactant, etchant, by-product or radical that it may meet. Such reactions run where doses overlap, and are only analogues of those on a surface. The reaction was listed by rule, so the same pair may react faster in another way, and its molecules may never have been made. Each is taken as a monomer, though some, such as BH3 and many of Al's, dimerise. Formulas show which atoms are joined, and no multiple bonds.", "method": {"program": "PySCF 2.15.1, in Gaussian basis sets with density fitting. Elements beyond Kr have scalar-relativistic core potentials, and lighter ones no relativity.", "search": "The learned potential OrbMol-v2 searched each molecule's shapes, conformers and spins. It sought the path from random guesses with the bonds half made, and by drawing the free molecules together, and followed each saddle down on both sides. Isomers of one complex are taken to interconvert freely.", "structures": "The lowest few forms of each molecule and the lowest path's saddles were relaxed in ωB97X-D3(BJ), in def2-TZVP with def2-SVP on C and H. So were that path's intermediates, and the reactants' complex and the deepest one where the potential binds them by over 34 kJ/mol, in one whole spin. That functional also gave the harmonic vibrations (by finite differences), the dipoles, the Mayer bond orders and the Hirshfeld charges, whose free atoms are spherical, spin-restricted Hartree–Fock ones.", "energies": "Single points on those structures in def2-TZVPD, with no counterpoise correction. ωB97M-V is the main method, and each molecule has the spin that is lowest in it. Open shells are unrestricted, and so is a singlet saddle, pair's complex or molecule with a partly filled d shell, where ωB97X-D3(BJ) finds that lower. Those states were tested for stability only in that functional, from which the others start. The d⁰ molecules of Cr, Ru and Os were tested too, unless a doubt says otherwise, but are taken as open shells only where all four functionals prefer that by 8 kJ/mol or more, since exact exchange favours it. Other singlet molecules are restricted and untested. r²SCAN has no exact exchange, and usually puts barriers too low. Spin–orbit coupling is left out, but for the levels of free O, OH and halogen atoms, which are from separate first-order PBE0 runs in our DFT code.", "thermal_terms": "Ideal gases at 1 bar, of rigid rotors with unscaled harmonic vibrations, each in one conformer. The entropy of modes under about 100 cm⁻¹ is damped by Grimme's formula. All the methods share these terms.", "rates": "Transition-state theory from the free reactants over each saddle, with Eckart's tunnelling. That is in series with their meeting, as hard spheres 5 Å across, and with the products' parting, by detailed balance with such a meeting (or for a single product, with its falling apart at kT/h). They're forward rates, in the limit of high pressure, with any complex in a steady state. An error of 10 kJ/mol changes one eightfold at 300 °C. The shared entropies' error can be tenfold too, and isn't in the spread."}, "known_errors": ["Against measurements on small molecules, ωB97M-V missed three of our five marks. Its reaction enthalpies are off by 7 kJ/mol on average (8%) in 27 cases with no transition metal, which passed, and by 20 (24%) in 14 with one, which missed. Its 16 rates of abstraction are off threefold on average, which passed. Its 12 other rates are off twentyfold, and their changes between like cases by 106%, which missed. The worst are its only two of transition metals: Ti(NMe2)4 with NH3 is ten million times too slow, for no known reason, and Fe(CO)4 with H2, which changes spin, 20,000 times too fast. Its 20 activation energies are off by 7 kJ/mol (42%), which missed. In that order CCSD(T), which lacks that Ti case, is off by 6%, 16%, elevenfold, eightfold and 21%. Four more cases have no calculated rate. Nearly all the rates are of silanes and germanes, and none is of Mo, W, Ru, Rh or Ir, nor of an exchange between centres, a silylation, an addition to an oxo or a transfer of O.", "In 47 random cases with a rate, most of them small, a separate search from other random starts gave one over ten times higher in 1 (2%), by 300,000 times, and over ten times lower in 2.", "DFT refines only the potential's lowest saddle for a stage, unless that fails. "], "molecules": {"Cu(hfac)": {"spin": "singlet", "charges_e": ["Cu +0.47"], "dipole_D": 3.05, "symmetry_number": 2}, "H2O": {"spin": "singlet", "reacting_bonds": ["O–H 0.96 Å, order 1.00"], "dipole_D": 2.05, "symmetry_number": 2}, "CuH(hfac)(OH)": {"spin": "singlet", "reacting_bonds": ["Cu–O 1.76 Å, order 1.03", "Cu–H 1.41 Å, order 0.77"], "charges_e": ["Cu +0.60"], "dipole_D": 1.94, "symmetry_number": 1}}, "the_parted_bond_in_the_product": "O–H 1.93 Å, order 0.13", "reaction_enthalpy_at_298_K_kJ_mol": {"ωB97M-V": 122.9, "PW6B95-D3(BJ)": 119.6, "PBE0-D3(BJ)": 108.4, "r²SCAN-D4": 37.3, "range": "85.6 kJ/mol, 88% of their mean size", "signs": "agree"}, "of_which_zero_point_kJ_mol": 1.3, "reaction_entropy_at_298_K_J_mol_K": -146.3, "ωB97M-V_reaction_free_energy_at_1_bar_kJ_mol": {"100 °C": 177.7, "200 °C": 192.5, "300 °C": 207.0, "400 °C": 221.3}, "paths": [{"whole_spin": "singlet", "tries": 160, "path": "The lowest found. A lower one may exist.", "stages": [{"saddle_between": "the reactants' complex and the product, by descents in DFT", "imaginary_mode_cm-1": "348i", "enthalpy_over_the_free_reactants_at_298_K_kJ_mol": {"ωB97M-V": 120.3, "PW6B95-D3(BJ)": 117.6, "PBE0-D3(BJ)": 106.8, "r²SCAN-D4": 39.6, "range": "80.7 kJ/mol, 84% of their mean size", "signs": "agree"}, "of_which_zero_point_kJ_mol": -2.7, "entropy_at_298_K_J_mol_K": -143.0, "parting": ["O–H 1.75 Å, order 0.20"], "forming": ["Cu–O 1.77 Å, order 0.94", "Cu–H 1.42 Å, order 0.72"], "charge_on_the_first_reactants_atoms_e": 0.19, "structure_Å": "Cu 0.00 0.00 0.00; O 1.53 -1.09 -0.04; C 1.54 -2.31 -0.40; C 0.47 -3.10 -0.82; H 0.66 -4.14 -1.09; C -0.84 -2.58 -0.90; O -1.22 -1.42 -0.63; C -1.98 -3.51 -1.37; F -2.58 -2.99 -2.45; F -2.89 -3.65 -0.40; F -1.54 -4.74 -1.70; C 2.95 -2.93 -0.33; F 2.97 -4.21 -0.70; F 3.42 -2.85 0.93; F 3.79 -2.25 -1.13; O -1.14 1.35 0.19; H 0.59 1.20 0.46; H -0.87 2.23 0.47"}], "lowest_complexes_found": [{"what": "the reactants' complex", "enthalpy_over_the_free_reactants_at_298_K_kJ_mol": {"ωB97M-V": -78.0, "PW6B95-D3(BJ)": -76.4, "PBE0-D3(BJ)": -77.8, "r²SCAN-D4": -90.9, "range": "14.5 kJ/mol, 18% of their mean size", "signs": "agree"}, "entropy_at_298_K_J_mol_K": -123.2, "parting": ["O–H 0.97 Å, order 0.95"], "forming": ["Cu–O 2.00 Å, order 0.39", "Cu–H 2.39 Å, order 0.00"], "charge_on_the_first_reactants_atoms_e": -0.17}]}], "rates": {"°C": [100, 200, 300, 400], "log10_rate_constant_cm3_per_molecule_and_s": {"ωB97M-V": [-31.4, -27.6, -25.1, -23.3], "PW6B95-D3(BJ)": [-30.9, -27.2, -24.8, -23.0], "PBE0-D3(BJ)": [-29.4, -26.0, -23.8, -22.2], "r²SCAN-D4": [-19.7, -18.4, -17.5, -16.8], "range": [11.7, 9.2, 7.6, 6.5]}, "ωB97M-V_log10_chance_per_collision": [-22.1, -18.4, -15.9, -14.1], "ωB97M-V_limited_at_300_°C_by": "the product's own free energy, as it can't fall apart faster than kT/h, so this is only a ceiling", "ωB97M-V_tunnelling_factor_at_the_highest_saddle": [1.0, 1.0, 1.0, 1.0]}, "doubts": ["A single product has to lose its energy in collisions, so at a reactor's low pressure the rate can be far lower, or the product may fall apart in another way.", "Some of these results are doubtful; see the notes after them."], "notes_on_the_results": {"doubts": ["In ωB97X-D3(BJ) CuH(hfac)(OH) has a singlet form at least 212 kJ/mol lower, in which a new H–O bond has formed and a ligand has left the Cu, so it may not last."]}, "run_times": ["search over shapes, conformers and spins, with the learned potential OrbMol-v2, 3 runs (3 to 18 atoms): 13 to 125 s each on 4 vCPUs (AMD EPYC, Intel Xeon).", "ωB97X-D3(BJ) relaxations and vibrations, and single points in four functionals, in PySCF, 2 runs (15 to 18 atoms): 1,725 to 6,122 s each on 16 vCPUs (AMD EPYC).", "ωB97X-D3(BJ) relaxations and vibrations, and single points in four functionals, in PySCF (3 atoms): 18 s on 4 vCPUs (AMD EPYC).", "search for a reaction's path, with the learned potential OrbMol-v2, 2 runs (18 atoms): 400 to 421 s each on 16 vCPUs (AMD EPYC).", "ωB97X-D3(BJ) saddle search and vibrations, and single points in four functionals, in PySCF (18 atoms): 8,320 s on 16 vCPUs (Intel Xeon).", "ωB97X-D3(BJ) relaxation of a complex, its vibrations, and single points in four functionals, in PySCF (18 atoms): 4,755 s on 16 vCPUs (AMD EPYC)."]}